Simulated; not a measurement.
{"material": "R-3m NaLuS₂(10-14) on Pm-3m BaSnO₃(110)", "family": "junctions of semiconductors and insulators", "design": {"substrate": "BaSnO3", "film": "NaLuS2", "fit": 1}, "method": "One abrupt interface between two stoichiometric slabs in vacuum, at 0 K, with the film strained to the substrate. Indices are on the axes of each space group's standard setting. Each crystal was relaxed beforehand in r²SCAN+rVV10 in VASP. The learned potential PET-MAD ranked its faces and endings, and with D3 chose the arrangement, and but for magnetic metals and some other magnets set the film's thinning and inner displacements and each slab's far face, which DFT holds as they are. r²SCAN+rVV10 in our DFT code (PAW, 480 eV, dipole correction) relaxed up to 6 Å on each side of the interface, and the same atoms of each slab alone, for up to three pairs of endings. The values are those of the pair with the highest work of separation less the cost of its two cuts, which is the potential's less what the bare slabs gain in DFT. Band edges are those of the unstrained bulk crystals in HSE06, plus any spin–orbit shift from r²SCAN in VASP, lined up by the atoms' potentials in each slab's middle, and followed to the interface along any field there.", "check_against_measurements": {"summary": "The valence offsets were compared with published measurements on 103 pairs, whatever face was measured, and the conduction offsets on 40, many of them derived from measured gaps. They were 0.91 and 0.93 eV off (root mean square). Half of the valence offsets were within 0.38 eV, but 19 missed by over 1 eV, and the worst by 3.9 eV. Sorted afterwards, those with a face that is said to be made neutral by a partly filled plane, or with a warning of a field, did no better than predicting no change, and those with a gap of over 6 eV were about 1.2 eV off. The work and the dipole are unchecked. About a fifth of the library was added after this comparison: most of its magnets, ordered alloys and semimetals, every crystal of over 24 atoms, and those with Pr, Nd or a noble gas.", "properties": {"valence offset": {"bar": "missed, with a mean error in a change of 0.92 eV, against a bar of 0.35 and 1.76 for predicting no change", "least_change_taken_as_resolved": "0.95 eV"}, "conduction offset": {"bar": "missed, with a mean error in a change of 0.70 eV, against a bar of 0.35 and 1.42 for predicting no change", "least_change_taken_as_resolved": "0.95 eV"}}}, "known_limit": "Where our DFT code holds a lanthanide's 4f shell in the core, it uses pslibrary's PAW files with an added f projector. That projector was set by agreement with VASP, so a repeat in VASP isn't wholly independent.", "warnings": ["The 4f electrons of Lu are held in the core, as for a trivalent atom, by pslibrary's PAW files with an added f projector that was set by agreement with VASP.", "Nothing tests how far the two crystals would react in time, or whether this interface could be grown. Other faces, endings or oxygen contents can give very different values."], "caution": "Some of these results are doubtful; see the notes after them.", "substrate": {"formula": "BaSnO3", "space_group": "Pm-3m", "lattice_lengths_A": [4.123, 4.123, 4.123], "face": "(110)", "cells_in_the_ending": 1, "outer_planes_before_relaxing": "O, BaSnO at 1.5 Å, O₂ at 2.9 Å (the cut goes through a plane of O₂, and leaves it partly filled, with O)", "on_the_relaxed_bare_face": "each element's outermost atom lies at a depth of 0.0 Å for O, 1.0 Å for Ba and 1.2 Å for Sn", "hse06_gap_eV": 2.58, "r2scan_rvv10_gap_without_spin_orbit_coupling_eV": 1.63, "spin_orbit_coupling_included": true, "bare_ionisation_energy_eV": 7.59, "bare_electron_affinity_eV": 5.0}, "film": {"formula": "NaLuS2", "space_group": "R-3m", "lattice_lengths_A": [3.865, 3.865, 19.616], "face": "(10-14)", "cells_in_the_ending": 1, "outer_planes_before_relaxing": "NaLuS₂, NaLuS₂ at 2.9 Å", "on_the_relaxed_bare_face": "each element's outermost atom lies at a depth of 0.0 Å for S, 0.1 Å for Na and 0.3 Å for Lu", "note": "The lattice lengths are the unstrained crystal's, and the bare levels the strained film's.", "hse06_gap_eV": 3.25, "r2scan_rvv10_gap_without_spin_orbit_coupling_eV": 2.73, "spin_orbit_coupling_included": true, "bare_ionisation_energy_eV": 5.77, "bare_electron_affinity_eV": 2.53}, "fit": "3 cells of NaLuS₂(10-14) on 4 of BaSnO₃(110), with [20-2-1] along [001], in 96.2 Å² and 224 atoms; the film is strained by +4.2% and +0.6% in the plane and −0.9% along its normal", "values": {"valence_offset_eV": 2.09, "conduction_offset_eV": 2.75, "work_of_separation_J_per_m2": 0.96, "shortest_distance_across_A": 2.12, "interface_dipole_eV": 0.28, "alignment": "staggered (type II), with the lower conduction edge in BaSnO₃ and the higher valence edge in NaLuS₂"}, "standard_errors": {}, "definitions": {"valence_offset_eV": "The film's valence edge less the substrate's.", "conduction_offset_eV": "The film's conduction edge less the substrate's.", "work_of_separation_J_per_m2": "The energy to part the interface into two relaxed slabs, with the film still strained.", "shortest_distance_across_A": "The shortest distance between an atom of the substrate and one of the film.", "interface_dipole_eV": "How far joining raises the film's levels against the substrate's, from where a common vacuum level puts them."}, "search": ["the learned potential PET-MAD, with D3's dispersion, relaxed 32 placings, and has a work of separation of 1.13 J/m² for this one", "BaSnO₃ ends, before relaxing and in one cell of its face, in O, BaSnO at 1.5 Å, O₂ at 2.9 Å (the cut goes through a plane of O₂, and leaves it partly filled, with O)", "NaLuS₂ ends, before relaxing and in one cell of its face, in NaLuS₂, NaLuS₂ at 2.9 Å"], "other_endings": [], "bonding": "shortest distance across 2.12 Å (Lu–O, the film's atom first); contacts within 1.17 times their covalent radii and 0.7 Å of both atoms' shortest: Lu–O 2.1 per nm² at 2.12–2.15 Å, Na–O 2.1 per nm² at 2.28–2.29 Å, S–Ba 4.2 per nm² at 3.19–3.44 Å", "structure": {"cell_A": [[8.247, 0.0, 0.0], [0.0, 11.662, 0.0], [0.0, 0.0, 51.84]], "symbols": "O Ba Sn O O O Ba Sn O O O Ba Sn O O O Ba Sn O O O Ba Sn O O O Ba Sn O O O Ba Sn O O O Ba Sn O O O Ba Sn O O O Ba Sn O O O Ba Sn O O O Ba Sn O O O Ba Sn O O O Ba Sn O O O Ba Sn O O O Ba Sn O O O Ba Sn O O O Ba Sn O O O Ba Sn O O O Ba Sn O O O Ba Sn O O O Ba Sn O O O Ba Sn O O O Ba Sn O O O Ba Sn O O O Ba Sn O O O Ba Sn O O O Ba Sn O O S Na Lu S S Na Lu S S Na Lu S S Na Lu S S Na Lu S S Na Lu S S Na Lu S S Na Lu S S Na Lu S S Na Lu S S Na Lu S S Na Lu S S Na Lu S S Na Lu S S Na Lu S S Na Lu S S Na Lu S S Na Lu S S Na Lu S S Na Lu S S Na Lu S", "substrate_atoms": 140, "positions_from_the_learned_potential_A": [[2.06, 4.47, 6.56], [0.0, 11.52, 7.57], [2.06, 2.97, 7.81], [0.0, 2.62, 7.71], [2.06, 1.3, 9.01], [2.06, 4.23, 9.38], [8.24, 2.89, 10.69], [2.06, 11.66, 10.64], [8.25, 0.02, 10.64], [2.06, 4.37, 12.11], [2.06, 1.46, 12.11], [0.0, 0.0, 13.57], [2.06, 2.92, 13.57], [0.0, 2.92, 13.57], [2.06, 1.46, 15.03], [2.06, 4.37, 15.03], [0.0, 2.92, 16.48], [2.06, 0.0, 16.48], [0.0, 0.0, 16.48], [2.06, 4.37, 17.94], [2.06, 1.46, 17.94], [0.0, 0.0, 19.4], [2.06, 2.92, 19.4], [0.0, 2.92, 19.4], [2.06, 1.46, 20.86], [2.06, 4.37, 20.86], [8.24, 2.89, 22.28], [2.06, 0.01, 22.32], [0.0, 0.02, 22.37], [2.08, 4.22, 23.61], [2.06, 1.29, 24.06], [0.01, 11.48, 25.41], [2.06, 3.0, 25.19], [8.22, 2.71, 25.28], [2.08, 4.51, 26.42], [2.06, 10.3, 6.56], [0.0, 5.68, 7.57], [2.06, 8.81, 7.81], [0.0, 8.45, 7.71], [2.06, 7.14, 9.01], [2.06, 10.06, 9.38], [8.24, 8.72, 10.69], [2.06, 5.83, 10.64], [8.25, 5.85, 10.64], [2.06, 10.2, 12.11], [2.06, 7.29, 12.11], [0.0, 5.83, 13.57], [2.06, 8.75, 13.57], [0.0, 8.75, 13.57], [2.06, 7.29, 15.03], [2.06, 10.2, 15.03], [0.0, 8.75, 16.48], [2.06, 5.83, 16.48], [0.0, 5.83, 16.48], [2.06, 10.2, 17.94], [2.06, 7.29, 17.94], [0.0, 5.83, 19.4], [2.06, 8.75, 19.4], [0.0, 8.75, 19.4], [2.06, 7.29, 20.86], [2.06, 10.2, 20.86], [0.0, 8.74, 22.23], [2.06, 5.81, 22.3], [0.0, 5.82, 22.34], [2.1, 10.11, 23.6], [2.04, 7.11, 23.94], [0.03, 5.77, 25.33], [2.06, 8.78, 25.09], [8.24, 8.6, 25.04], [2.09, 10.15, 26.46], [6.19, 4.47, 6.56], [4.12, 11.52, 7.57], [6.19, 2.97, 7.81], [4.12, 2.62, 7.71], [6.19, 1.3, 9.01], [6.18, 4.23, 9.38], [4.12, 2.89, 10.69], [6.18, 11.66, 10.64], [4.12, 0.02, 10.64], [6.18, 4.37, 12.11], [6.18, 1.46, 12.11], [4.12, 0.0, 13.57], [6.18, 2.92, 13.57], [4.12, 2.92, 13.57], [6.18, 1.46, 15.03], [6.18, 4.37, 15.03], [4.12, 2.92, 16.48], [6.18, 0.0, 16.48], [4.12, 0.0, 16.48], [6.18, 4.37, 17.94], [6.18, 1.46, 17.94], [4.12, 0.0, 19.4], [6.18, 2.92, 19.4], [4.12, 2.92, 19.4], [6.18, 1.46, 20.86], [6.18, 4.37, 20.86], [4.13, 2.89, 22.27], [6.18, 0.01, 22.33], [4.12, 0.05, 22.36], [6.16, 4.26, 23.66], [6.19, 1.32, 24.0], [4.12, 11.49, 25.37], [6.18, 3.01, 25.2], [4.15, 2.66, 25.32], [6.16, 4.59, 26.5], [6.19, 10.3, 6.56], [4.12, 5.68, 7.57], [6.19, 8.81, 7.81], [4.12, 8.45, 7.71], [6.19, 7.14, 9.01], [6.18, 10.06, 9.38], [4.12, 8.72, 10.69], [6.18, 5.83, 10.64], [4.12, 5.85, 10.64], [6.18, 10.2, 12.11], [6.18, 7.29, 12.11], [4.12, 5.83, 13.57], [6.18, 8.75, 13.57], [4.12, 8.75, 13.57], [6.18, 7.29, 15.03], [6.18, 10.2, 15.03], [4.12, 8.75, 16.48], [6.18, 5.83, 16.48], [4.12, 5.83, 16.48], [6.18, 10.2, 17.94], [6.18, 7.29, 17.94], [4.12, 5.83, 19.4], [6.18, 8.75, 19.4], [4.12, 8.75, 19.4], [6.18, 7.29, 20.86], [6.18, 10.2, 20.86], [4.12, 8.74, 22.22], [6.19, 5.81, 22.3], [4.12, 5.85, 22.35], [6.15, 10.16, 23.69], [6.21, 7.09, 23.91], [4.09, 5.77, 25.31], [6.18, 8.71, 25.06], [4.13, 8.51, 25.08], [6.14, 9.91, 26.6], [0.84, 3.32, 45.28], [6.86, 5.27, 45.19], [2.59, 5.27, 44.98], [4.5, 3.32, 45.11], [2.78, 5.27, 42.42], [0.51, 3.32, 42.46], [4.69, 3.32, 42.45], [6.55, 5.27, 42.37], [4.73, 3.33, 39.76], [2.5, 5.26, 39.69], [6.62, 5.26, 39.69], [0.26, 3.31, 39.62], [6.7, 5.28, 37.02], [4.46, 3.32, 36.95], [0.34, 3.32, 36.95], [2.22, 5.25, 36.88], [0.42, 3.33, 34.28], [6.43, 5.26, 34.21], [2.3, 5.26, 34.21], [4.19, 3.31, 34.14], [2.36, 5.27, 31.54], [0.12, 3.37, 31.49], [4.24, 3.36, 31.47], [6.11, 5.27, 31.39], [4.34, 3.19, 28.88], [2.02, 1.4, 28.91], [6.3, 1.4, 29.11], [8.08, 3.23, 28.81], [0.84, 7.21, 45.28], [6.86, 9.15, 45.19], [2.59, 9.16, 44.98], [4.5, 7.21, 45.11], [2.78, 9.16, 42.42], [0.51, 7.21, 42.46], [4.69, 7.21, 42.45], [6.55, 9.16, 42.37], [4.73, 7.22, 39.76], [2.5, 9.15, 39.69], [6.62, 9.15, 39.69], [0.26, 7.19, 39.62], [6.7, 9.16, 37.02], [4.46, 7.21, 36.95], [0.34, 7.21, 36.95], [2.22, 9.14, 36.88], [0.42, 7.22, 34.28], [6.43, 9.15, 34.21], [2.3, 9.15, 34.21], [4.19, 7.19, 34.14], [2.36, 9.13, 31.53], [0.08, 7.19, 31.23], [4.27, 7.19, 31.34], [6.11, 9.14, 31.37], [4.35, 7.16, 28.64], [2.04, 5.08, 28.6], [6.24, 5.11, 28.57], [7.99, 7.16, 28.33], [0.84, 11.1, 45.28], [6.86, 1.38, 45.19], [2.59, 1.38, 44.98], [4.5, 11.1, 45.11], [2.78, 1.38, 42.42], [0.51, 11.1, 42.46], [4.69, 11.1, 42.45], [6.55, 1.38, 42.37], [4.73, 11.11, 39.76], [2.5, 1.37, 39.69], [6.62, 1.38, 39.69], [0.26, 11.08, 39.62], [6.7, 1.39, 37.02], [4.46, 11.09, 36.95], [0.34, 11.09, 36.95], [2.22, 1.36, 36.88], [0.42, 11.11, 34.28], [6.43, 1.37, 34.21], [2.3, 1.38, 34.21], [4.19, 11.08, 34.14], [2.37, 1.37, 31.61], [0.13, 11.04, 31.46], [4.23, 11.05, 31.45], [6.11, 1.36, 31.61], [4.35, 11.23, 28.84], [2.05, 9.31, 28.55], [6.25, 9.23, 28.58], [8.08, 11.21, 28.74]], "relaxed_positions_A": [[2.06, 4.47, 6.56], [0.0, 11.52, 7.57], [2.06, 2.97, 7.81], [0.0, 2.62, 7.71], [2.06, 1.3, 9.01], [2.06, 4.23, 9.38], [8.24, 2.89, 10.69], [2.06, 11.66, 10.64], [8.25, 0.02, 10.64], [2.06, 4.37, 12.11], [2.06, 1.46, 12.11], [0.0, 0.0, 13.57], [2.06, 2.92, 13.57], [0.0, 2.92, 13.57], [2.06, 1.46, 15.03], [2.06, 4.37, 15.03], [0.0, 2.92, 16.48], [2.06, 0.0, 16.48], [0.0, 0.0, 16.48], [2.06, 4.37, 17.94], [2.06, 1.46, 17.94], [0.0, 0.0, 19.4], [2.06, 2.92, 19.4], [0.0, 2.92, 19.4], [2.06, 1.46, 20.86], [2.06, 4.37, 20.86], [8.24, 2.89, 22.31], [2.06, 0.02, 22.34], [0.0, 0.03, 22.31], [2.08, 4.23, 23.58], [2.05, 1.29, 24.06], [-0.01, 11.49, 25.52], [2.07, 3.01, 25.18], [8.22, 2.77, 25.18], [2.08, 4.52, 26.39], [2.06, 10.3, 6.56], [0.0, 5.68, 7.57], [2.06, 8.81, 7.81], [0.0, 8.45, 7.71], [2.06, 7.14, 9.01], [2.06, 10.06, 9.38], [8.24, 8.72, 10.69], [2.06, 5.83, 10.64], [8.25, 5.85, 10.64], [2.06, 10.2, 12.11], [2.06, 7.29, 12.11], [0.0, 5.83, 13.57], [2.06, 8.75, 13.57], [0.0, 8.75, 13.57], [2.06, 7.29, 15.03], [2.06, 10.2, 15.03], [0.0, 8.75, 16.48], [2.06, 5.83, 16.48], [0.0, 5.83, 16.48], [2.06, 10.2, 17.94], [2.06, 7.29, 17.94], [0.0, 5.83, 19.4], [2.06, 8.75, 19.4], [0.0, 8.75, 19.4], [2.06, 7.29, 20.86], [2.06, 10.2, 20.86], [0.01, 8.75, 22.25], [2.06, 5.82, 22.31], [0.0, 5.83, 22.29], [2.1, 10.11, 23.59], [2.05, 7.12, 23.92], [0.03, 5.77, 25.36], [2.06, 8.79, 25.08], [8.25, 8.63, 24.99], [2.08, 10.15, 26.45], [6.19, 4.47, 6.56], [4.12, 11.52, 7.57], [6.19, 2.97, 7.81], [4.12, 2.62, 7.71], [6.19, 1.3, 9.01], [6.18, 4.23, 9.38], [4.12, 2.89, 10.69], [6.18, 11.66, 10.64], [4.12, 0.02, 10.64], [6.18, 4.37, 12.11], [6.18, 1.46, 12.11], [4.12, 0.0, 13.57], [6.18, 2.92, 13.57], [4.12, 2.92, 13.57], [6.18, 1.46, 15.03], [6.18, 4.37, 15.03], [4.12, 2.92, 16.48], [6.18, 0.0, 16.48], [4.12, 0.0, 16.48], [6.18, 4.37, 17.94], [6.18, 1.46, 17.94], [4.12, 0.0, 19.4], [6.18, 2.92, 19.4], [4.12, 2.92, 19.4], [6.18, 1.46, 20.86], [6.18, 4.37, 20.86], [4.13, 2.89, 22.31], [6.19, 0.02, 22.35], [4.12, 0.05, 22.3], [6.16, 4.27, 23.63], [6.19, 1.33, 23.99], [4.13, 11.49, 25.49], [6.18, 3.03, 25.2], [4.15, 2.7, 25.23], [6.16, 4.59, 26.47], [6.19, 10.3, 6.56], [4.12, 5.68, 7.57], [6.19, 8.81, 7.81], [4.12, 8.45, 7.71], [6.19, 7.14, 9.01], [6.18, 10.06, 9.38], [4.12, 8.72, 10.69], [6.18, 5.83, 10.64], [4.12, 5.85, 10.64], [6.18, 10.2, 12.11], [6.18, 7.29, 12.11], [4.12, 5.83, 13.57], [6.18, 8.75, 13.57], [4.12, 8.75, 13.57], [6.18, 7.29, 15.03], [6.18, 10.2, 15.03], [4.12, 8.75, 16.48], [6.18, 5.83, 16.48], [4.12, 5.83, 16.48], [6.18, 10.2, 17.94], [6.18, 7.29, 17.94], [4.12, 5.83, 19.4], [6.18, 8.75, 19.4], [4.12, 8.75, 19.4], [6.18, 7.29, 20.86], [6.18, 10.2, 20.86], [4.12, 8.74, 22.25], [6.18, 5.81, 22.31], [4.12, 5.86, 22.3], [6.15, 10.16, 23.69], [6.2, 7.11, 23.89], [4.09, 5.8, 25.39], [6.19, 8.71, 25.07], [4.13, 8.54, 25.04], [6.15, 9.91, 26.58], [0.82, 3.27, 45.24], [6.84, 5.22, 45.16], [2.57, 5.22, 44.95], [4.48, 3.27, 45.07], [2.75, 5.22, 42.39], [0.49, 3.27, 42.42], [4.66, 3.27, 42.41], [6.52, 5.22, 42.33], [4.71, 3.28, 39.72], [2.47, 5.21, 39.65], [6.59, 5.21, 39.65], [0.23, 3.26, 39.58], [6.67, 5.23, 36.98], [4.44, 3.27, 36.91], [0.31, 3.27, 36.91], [2.2, 5.2, 36.85], [0.39, 3.28, 34.24], [6.4, 5.21, 34.17], [2.28, 5.21, 34.17], [4.17, 3.26, 34.11], [2.36, 5.22, 31.47], [0.12, 3.32, 31.46], [4.21, 3.3, 31.46], [6.09, 5.22, 31.31], [4.35, 3.14, 28.8], [2.01, 1.35, 28.92], [6.28, 1.34, 29.1], [8.07, 3.16, 28.68], [0.82, 7.16, 45.24], [6.84, 9.1, 45.16], [2.57, 9.11, 44.95], [4.48, 7.16, 45.07], [2.75, 9.11, 42.39], [0.49, 7.16, 42.42], [4.66, 7.16, 42.41], [6.52, 9.11, 42.33], [4.71, 7.17, 39.72], [2.47, 9.1, 39.65], [6.59, 9.1, 39.65], [0.23, 7.15, 39.58], [6.67, 9.11, 36.98], [4.44, 7.16, 36.91], [0.31, 7.16, 36.91], [2.2, 9.09, 36.85], [0.39, 7.17, 34.24], [6.4, 9.1, 34.17], [2.28, 9.1, 34.17], [4.17, 7.15, 34.11], [2.36, 9.08, 31.46], [0.08, 7.15, 31.28], [4.24, 7.15, 31.34], [6.08, 9.09, 31.3], [4.35, 7.12, 28.55], [2.04, 5.0, 28.62], [6.23, 5.06, 28.57], [7.96, 7.14, 28.22], [0.82, 11.05, 45.24], [6.84, 1.33, 45.16], [2.57, 1.33, 44.95], [4.48, 11.05, 45.07], [2.75, 1.33, 42.39], [0.49, 11.05, 42.42], [4.66, 11.05, 42.41], [6.52, 1.33, 42.33], [4.71, 11.06, 39.72], [2.47, 1.33, 39.65], [6.59, 1.33, 39.65], [0.23, 11.03, 39.58], [6.67, 1.34, 36.98], [4.44, 11.04, 36.91], [0.31, 11.05, 36.91], [2.2, 1.31, 36.85], [0.39, 11.06, 34.24], [6.4, 1.33, 34.17], [2.28, 1.33, 34.17], [4.17, 11.03, 34.11], [2.37, 1.32, 31.56], [0.12, 11.0, 31.47], [4.21, 11.01, 31.46], [6.09, 1.32, 31.58], [4.35, 11.19, 28.79], [2.05, 9.28, 28.57], [6.23, 9.2, 28.58], [8.07, 11.16, 28.72]], "largest_force_eV_per_A": 0.054}, "notes_on_the_results": {"warnings": ["BaSnO₃'s bare levels, and so the dipole, are those of its partly filled plane, and may be far from a real surface's. So may the line-up, where the crystals hardly bond."]}, "run_times": ["structure search with the learned potential PET-MAD and D3 (224 atoms): 502 s on 16 vCPUs (AMD EPYC).", "r²SCAN+rVV10 potentials and edges of a bulk crystal in our DFT code (5 atoms): 8 s on 16 vCPUs (AMD EPYC).", "HSE06 band edges of a bulk crystal in our DFT code (5 atoms): 6 s on 16 vCPUs (AMD EPYC).", "r²SCAN+rVV10 potentials and edges of a bulk crystal in our DFT code (4 atoms): 4 s on 16 vCPUs (AMD EPYC).", "HSE06 band edges of a bulk crystal in our DFT code (4 atoms): 17 s on 16 vCPUs (AMD EPYC).", "r²SCAN+rVV10 relaxation of a slab in our DFT code, 2 runs (84 to 224 atoms): 191 to 2,699 s each on 16 vCPUs (Intel Xeon).", "r²SCAN+rVV10 single point of a slab in our DFT code, 2 runs (84 to 224 atoms): 141 to 3,443 s each on 16 vCPUs (Intel Xeon).", "r²SCAN+rVV10 relaxation of a slab in our DFT code (140 atoms): 136 s on 16 vCPUs (AMD EPYC).", "r²SCAN+rVV10 single point of a slab in our DFT code (140 atoms): 119 s on 16 vCPUs (AMD EPYC)."]}